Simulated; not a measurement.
{"formula": "FrBaSbS4", "space_group": "P2_1/m", "property": "effective masses", "method": {"name": "r²SCAN+rVV10 without spin–orbit coupling or phonons, as the bare bands' conductivity masses, averaged over each edge's carriers at 300 K", "program": "The DFT code and BoltzTraP2 26.3.1", "known_error": "In our tests against HSE06 with spin–orbit coupling, r²SCAN's mean masses were 8% off for the electrons of 12 semiconductors and 13% off for the holes of nine, which were mostly too light."}, "notes": ["A carrier's mass is the harmonic mean over directions.", "The distance to the next band is the least at one k-point, among the states within 0.1 eV of the edge.", "Values are capped at 50 mₑ. A heavier mass is only rough, and the interpolation's noise can make it far too light.", "The remaining notes are on the crystal's structure and ground state.", "Nearly all the compounds of Fr from which the hull is built are copies of like elements' compounds, so a missing competing phase is likelier than usual.", "The gap in r²SCAN+rVV10 is typically 20 to 30% too narrow, by our tests."], "structure": {"cell": {"a": 7.105, "b": 7.119, "c": 9.741, "beta": 108.53}, "sites": [["Fr", "2e", 0.2066, 0.25, 0.4274], ["Ba", "2e", 0.2685, 0.25, 0.9544], ["Sb", "2e", 0.6961, 0.25, 0.8077], ["S", "2e", 0.879, 0.25, 0.0554], ["S", "2e", 0.9012, 0.25, 0.6634], ["S", "4f", 0.5152, 0.0097, 0.2333]], "relaxed_in": "r²SCAN+rVV10", "starting_structure": "a guess, made by putting other elements into another crystal's structure, with its cell estimated from like compounds, by learned potentials and a fit to DFT's volumes"}, "values": {"electron_mass_mₑ": 0.76, "electron_masses_by_direction_mₑ": {"along b": 0.46, "at 15° from c": 0.88, "at 15° from the normal to the bc plane": 1.6}, "electron_density_of_states_mass_mₑ": 0.79, "effective_density_of_conduction_states_at_300_K_per_cm3": 1.8e+19, "conduction_bottom_at": "Γ", "distance_to_the_next_conduction_band_eV": 0.18, "hole_mass_mₑ": 0.99, "hole_masses_by_direction_mₑ": {"along b": 0.34, "along c": 10, "normal to the bc plane": "over 50"}, "hole_density_of_states_mass_mₑ": 3.5, "effective_density_of_valence_states_at_300_K_per_cm3": 1.7e+20, "valence_top_at": "Γ", "distance_to_the_next_valence_band_eV": 0.09}, "ground_state": {"method": "r²SCAN+rVV10", "program": "dft", "energy_above_hull_meV_per_atom": 0, "magnetic_order": "none"}, "notes_on_the_results": {"notes": ["Holes, whose edge lies at Γ: 0.34 mₑ along b, 10.5 along c and 180 normal to the bc plane, with a harmonic mean of 0.99. Their density-of-states mass, with all bands and valleys, is 3.53 mₑ. At the edge's own wavevector, the next band lies 0.23 eV lower. Among the states within 0.1 eV of the edge, that vertical distance falls to about 0.09 eV."]}, "run_times": {"this_property": ["r²SCAN+rVV10 single point with band energies, 6 runs (14 atoms, 24 k-points): from 14 s (bands at 39 k-points) to 71 s (bands at 259 k-points) on 16 vCPUs, summing to 3.5 min.", "BoltzTraP2, band interpolation and Boltzmann transport (14 atoms, 8 bands, 709 irreducible k-points): 27 s on 4 vCPUs (AMD EPYC).", "Together these used 58 vCPU-minutes."]}}